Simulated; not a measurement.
{"formula": "Ti3VGa2", "space_group": "P-3m1", "property": "magnetic ground state among collinear orders", "method": {"name": "r²SCAN", "program": "dft", "known_error": "On metals of V to Ni other than oxides and halides in our tests, it told rightly whether a magnet has a net moment or is an antiferromagnet in 82 of 96, made strong magnets' net moments 14% too large on average, and gave moments to 13 of 22 that have no magnetic order. Its competing phases and elements may have used any of our builds. Put on one zero, their energies agreed within 0.13 meV per atom in nine of ten, but about one magnetic run in fifty ended in another state."}, "notes": ["The moments are spins alone, and a site's is that within a sphere whose radius is about 0.4 of its atom's shortest bond.", "A label such as Ti1 counts that element's sites, in the structure's order.", "Moments that are too large can reverse the polarisation's sign, as they do in iron.", "In our tests r²SCAN made most magnetic metals' net moments too large, a few by over half. A weak moment can be several times too large, and even a large one may not be real."], "caution": "Some of these results are doubtful; see the notes after them.", "structure": {"cell": {"a": 4.464, "c": 5.398}, "sites": [["Ti", "1a", 0, 0, 0], ["Ti", "2d", "1/3", "2/3", 0.2794], ["V", "1b", 0, 0, 0.5], ["Ga", "2d", "1/3", "2/3", 0.7683]], "relaxed_in": "r²SCAN", "starting_structure": "a guess, made by putting other elements into another crystal's structure, and relaxing or resizing it with learned potentials"}, "values": {"magnetic_order": "ferromagnetic", "kind_of_order_is_decided_in_this_method": true, "net_moment_μB_per_formula_unit": 0.55, "magnetisation_T": 0.069, "site_moments_μB": {"Ti1": -0.38, "Ti2": -0.25, "V": 1.49}, "spin_polarisation_at_fermi_level_percent": -30, "list_of_orders": [{"order": "parallel spins", "energy_meV_per_magnetic_atom": 0}, {"order": "spins opposed in none of the V–V pairs at 4.46 Å and all at 5.40 Å (no moment on Ti)", "energy_meV_per_magnetic_atom": 8.4}, {"order": "spins opposed in 1/3 of the V–V pairs at 4.46 Å and all at 5.40 Å (no moment on Ti and 1.1 μB on V)", "energy_meV_per_magnetic_atom": 72}, {"order": "spins opposed in all of the Ti1–V pairs at 2.70 Å, 2/3 of the Ti1–Ti1 pairs at 4.46 Å, 2/3 of the V–V pairs at 4.46 Å and none at 5.40 Å (1.1 μB on V)", "energy_meV_per_magnetic_atom": 111}]}, "ground_state": {"method": "r²SCAN", "program": "dft", "energy_above_hull_meV_per_atom": 0}, "notes_on_the_results": {"notes": ["By their coarse meshes of k-points, the list's energies can be several meV off.", "The polarisation is averaged over about 0.1 eV, and is negative since it favours the minority spin.", "Learned potentials relaxed some other structures of this formula and put them higher, and DFT didn't calculate them, so one may still be lower.", "The opposed moments on Ti are too small to count in the order's name, and over 0.5 μB they would make it ferrimagnetic.", "This is the lowest state found from seven collinear starts. The list's distances and energies, per V, are from rougher runs with fewer k-points, on the structure relaxed from parallel spins. With the two compared states relaxed and with the full k-points, the best other state lies 4.5 meV per V higher. The list leaves out further states, from +99 up."]}}